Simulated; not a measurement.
{"series": "Adsorption of HF on bixbyite In₂O₃(111), beyond DFT", "what_changes": "how the surface is ended", "about": "These values are gathered from the members' own records, and the series may have further members that aren't given here. A pair of members is compared in the methods that have both. The methods disagree on it if two put it in opposite orders, each by more than any stated margin, and it's otherwise too close to tell if one is within that margin. Signs are counted likewise. A percentage is null where the mean size is within the margin. Agreement between methods doesn't show that they're right.", "quantities": [{"quantity": "adsorption energy, in eV", "methods_and_checks": ["Plane-wave PAW DFT, with one adsorbate in a periodic slab's cell. A learned potential proposed the poses, r²SCAN+rVV10 relaxed the best, and the other functionals took its lowest structure, which they relaxed again on metals and left as it was elsewhere, so another form may be lower in them. Each value is for the lowest structure found in which the adsorbate stays whole, counted from the clean slab and the free adsorbate, and is negative for binding. A member that reacted in every start, or in effect in its lowest structure, is missing. Reactions weren't searched for and no barrier was calculated, so a member with no remark on a lower product may be only metastable too. Members can also differ in their cell, as each one's coverage shows, and unlike surfaces in their slab's thickness and in how fully they're ended. The methods beyond DFT are single points on r²SCAN+rVV10's structures. The RPA takes the whole slab and PBEsol's orbitals, and rSE adds renormalised single excitations. A CCSD(T)-corrected value is RPA+rSE's on the slab, or failing that r²SCAN+rVV10's, plus CCSD(T)'s difference from it on a capped cluster."], "members": [{"member": "bare bixbyite In₂O₃(111)", "note": "0.6 per nm²; no bond to the surface; the search also met a lower product of a reaction, at -2.17 eV in r²SCAN+rVV10; in r²SCAN+rVV10 its class is unchecked against measurements; in RPA+rSE its class is unchecked against measurements", "RPA+rSE": -0.26, "RPA": -0.2, "r²SCAN+rVV10": -0.31, "rev-vdW-DF2": -0.22, "RPBE-D3": -0.18, "HSE06-D3": -0.23, "ωB97M-V": -0.28}, {"member": "fluorinated bixbyite In₂O₃(111), with 3.4 bridging F per nm²", "note": "0.6 per nm²; F bonded to the surface's In at 2.11 Å, hydrogen-bonded, with 1 F–H bond much stretched, with 1 In–F bond of the slab opened; the search also met a lower product of a reaction, at -1.22 eV in r²SCAN+rVV10; in r²SCAN+rVV10 its class is unchecked against measurements; its own record has a doubt; in RPA+rSE its class is unchecked against measurements", "RPA+rSE": -0.97, "RPA": -0.95, "r²SCAN+rVV10": -1.16, "rev-vdW-DF2": -0.93, "RPBE-D3": -0.73, "HSE06-D3": -1.09, "ωB97M-V": -1.04}, {"member": "hydroxylated bixbyite In₂O₃(111), with 3.4 bridging OH per nm²", "note": "0.6 per nm²; hydrogen-bonded; the search also met a lower product of a reaction, at -1.57 eV in r²SCAN+rVV10; in r²SCAN+rVV10 its class is unchecked against measurements; in RPA+rSE its class is unchecked against measurements", "RPA+rSE": -0.92, "RPA": -0.76, "r²SCAN+rVV10": -1.03, "rev-vdW-DF2": -0.93, "RPBE-D3": -0.85, "HSE06-D3": -0.96, "ωB97M-V": -0.92}], "agreement": {"margin": 0.05, "all methods": {"on_each_member's_sign": {"agree": 3, "disagree": 0}, "on_each_pair's_order": {"agree": 2, "disagree": 1}}, "RPA against RPA+rSE": {"on_each_member's_sign": {"agree": 3, "disagree": 0}, "on_each_pair's_order": {"agree": 2, "disagree": 0, "too_close_to_tell": 1}, "mean_difference": 0.08, "mean_absolute_difference_as_percent_of_the_mean_size": 11.2, "mean_absolute_difference_in_changes_between_members_as_percent_of_their_mean_size": 19.7}, "r²SCAN+rVV10 against RPA+rSE": {"on_each_member's_sign": {"agree": 3, "disagree": 0}, "on_each_pair's_order": {"agree": 2, "disagree": 0, "too_close_to_tell": 1}, "mean_difference": -0.117, "mean_absolute_difference_as_percent_of_the_mean_size": 16.3, "mean_absolute_difference_in_changes_between_members_as_percent_of_their_mean_size": 19.7}, "rev-vdW-DF2 against RPA+rSE": {"on_each_member's_sign": {"agree": 3, "disagree": 0}, "on_each_pair's_order": {"agree": 2, "disagree": 0, "too_close_to_tell": 1}, "mean_difference": 0.0233, "mean_absolute_difference_as_percent_of_the_mean_size": 4.2, "mean_absolute_difference_in_changes_between_members_as_percent_of_their_mean_size": 7.0}, "RPBE-D3 against RPA+rSE": {"on_each_member's_sign": {"agree": 3, "disagree": 0}, "on_each_pair's_order": {"agree": 2, "disagree": 0, "too_close_to_tell": 1}, "mean_difference": 0.13, "mean_absolute_difference_as_percent_of_the_mean_size": 18.1, "mean_absolute_difference_in_changes_between_members_as_percent_of_their_mean_size": 23.9}, "HSE06-D3 against RPA+rSE": {"on_each_member's_sign": {"agree": 3, "disagree": 0}, "on_each_pair's_order": {"agree": 2, "disagree": 0, "too_close_to_tell": 1}, "mean_difference": -0.0433, "mean_absolute_difference_as_percent_of_the_mean_size": 8.8, "mean_absolute_difference_in_changes_between_members_as_percent_of_their_mean_size": 21.1}, "ωB97M-V against RPA+rSE": {"on_each_member's_sign": {"agree": 3, "disagree": 0}, "on_each_pair's_order": {"agree": 2, "disagree": 0, "too_close_to_tell": 1}, "mean_difference": -0.03, "mean_absolute_difference_as_percent_of_the_mean_size": 4.2, "mean_absolute_difference_in_changes_between_members_as_percent_of_their_mean_size": 9.9}}}]}